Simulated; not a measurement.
{"material": "Pnna GeAsSe(001) on I-42d SiO₂(110)", "family": "junctions of semiconductors and insulators", "design": {"substrate": "SiO2 I-42d", "film": "GeAsSe", "fit": 1}, "method": "One abrupt interface between two stoichiometric slabs in vacuum, at 0 K, with the film strained to the substrate. Indices are on the axes of each space group's standard setting. Each crystal was relaxed beforehand in r²SCAN+rVV10 in VASP. The learned potential PET-MAD ranked its faces and endings, and with D3 chose the arrangement, and but for magnetic metals and some other magnets set the film's thinning and inner displacements and each slab's far face, which DFT holds as they are. r²SCAN+rVV10 in our DFT code (PAW, 480 eV, dipole correction) relaxed up to 6 Å on each side of the interface, and the same atoms of each slab alone, for up to three pairs of endings. The values are those of the pair with the highest work of separation less the cost of its two cuts, which is the potential's less what the bare slabs gain in DFT. That pair's bare substrate is then looked up in a table, made once beforehand, of the slabs that this library's calculations relaxed for the same cut of that face. The lowest in the same cell and on the same k-mesh is taken, unless one on another mesh, or in a smaller cell that tiles this one, is clearly lower. Any with more paired anions is passed over. The table's slab is run as it stands, in this cell and on this k-mesh, and here it's 1.02 J/m² lower than the search's own. So the work of separation, the substrate's bare levels and the dipole are that slab's. The bare film is the search's own, and may not be its lowest. The film is then joined to that slab again, as it is wherever under 0.5 J/m² of work is left. On that build the new cell ends 0.89 J/m² below the first, so it's reported, and its positions from the learned potential are that placing's. The single points of both bare slabs are then that build's too, as are the bulk runs that line the slabs up. HSE06's edges are from an earlier build, and keep the places that they have there against the middle of r²SCAN+rVV10's gap. Band edges are those of the unstrained bulk crystals in HSE06, plus any spin–orbit shift, lined up by the atoms' potentials in each slab's middle, and followed to the interface along any field there. The spin–orbit shifts of GeAsSe are from r²SCAN in VASP.", "check_against_measurements": {"summary": "The valence offsets were compared with published measurements on 103 pairs, whatever face was measured, and the conduction offsets on 40, many of them derived from measured gaps. They were 0.91 and 0.93 eV off (root mean square). Half of the valence offsets were within 0.38 eV, but 19 missed by over 1 eV, and the worst by 3.9 eV. Sorted afterwards, those with a face that is said to be made neutral by a partly filled plane, or with a warning of a field, did no better than predicting no change, and those with a gap of over 6 eV were about 1.2 eV off. The work and the dipole are unchecked. About a fifth of the library was added after this comparison: most of its magnets, ordered alloys and semimetals, every crystal of over 24 atoms, and those with Pr, Nd or a noble gas.", "properties": {"valence offset": {"bar": "missed, with a mean error in a change of 0.92 eV, against a bar of 0.35 and 1.76 for predicting no change", "least_change_taken_as_resolved": "0.95 eV"}, "conduction offset": {"bar": "missed, with a mean error in a change of 0.70 eV, against a bar of 0.35 and 1.42 for predicting no change", "least_change_taken_as_resolved": "0.95 eV"}}}, "known_limit": "Our DFT code often warns that a k-mesh, which is shifted off Γ, lacks the crystal's symmetry. For 107 bulk crystals with that warning, the HSE06 gaps were within 0.1 eV of VASP's. Its effect on the slabs is untested.", "warnings": ["Nothing tests how far the two crystals would react in time, or whether this interface could be grown. Other faces, endings or oxygen contents can give very different values."], "caution": "Some of these results are doubtful; see the notes after them.", "substrate": {"formula": "SiO2", "space_group": "I-42d", "lattice_lengths_A": [4.886, 4.886, 7.298], "face": "(110)", "cells_in_the_ending": 1, "outer_planes_before_relaxing": "O, Si at 0.5 Å, O at 1.0 Å, O at 1.7 Å", "on_the_relaxed_bare_face": "each element's outermost atom lies at a depth of 0.0 Å for O and 1.1 Å for Si", "hse06_gap_eV": 7.83, "r2scan_rvv10_gap_without_spin_orbit_coupling_eV": 6.54, "spin_orbit_coupling_included": false, "bare_ionisation_energy_eV": 9.75, "bare_electron_affinity_eV": 1.93}, "film": {"formula": "GeAsSe", "space_group": "Pnna", "lattice_lengths_A": [5.091, 10.189, 11.843], "face": "(001)", "cells_in_the_ending": 1, "outer_planes_before_relaxing": "As₂Se₂, Ge₃ at 1.6 Å, Ge at 1.8 Å", "on_the_relaxed_bare_face": "each element's outermost atom lies at a depth of 0.0 Å for Se, 0.3 Å for As and 1.5 Å for Ge", "note": "The lattice lengths are the unstrained crystal's, and the bare levels the strained film's.", "hse06_gap_eV": 2.21, "r2scan_rvv10_gap_without_spin_orbit_coupling_eV": 1.83, "spin_orbit_coupling_included": true, "bare_ionisation_energy_eV": 5.95, "bare_electron_affinity_eV": 3.74}, "fit": "1 cell of GeAsSe(001) on 2 of SiO₂(110), with [100] along [1-11], in 50.4 Å² and 114 atoms; the film is strained by +1.3% and −4.1% in the plane and +1.5% along its normal", "values": {"valence_offset_eV": 3.82, "conduction_offset_eV": -1.8, "work_of_separation_J_per_m2": null, "shortest_distance_across_A": 3.13, "interface_dipole_eV": 0.02, "alignment": "straddling (type I), with the lower conduction edge in GeAsSe and the higher valence edge in GeAsSe"}, "standard_errors": {}, "definitions": {"valence_offset_eV": "The film's valence edge less the substrate's.", "conduction_offset_eV": "The film's conduction edge less the substrate's.", "work_of_separation_J_per_m2": "The energy to part the interface into two relaxed slabs, with the film still strained.", "shortest_distance_across_A": "The shortest distance between an atom of the substrate and one of the film.", "interface_dipole_eV": "How far joining raises the film's levels against the substrate's, from where a common vacuum level puts them."}, "search": ["SiO₂ ends, before relaxing and in one cell of its face, in O, Si at 0.5 Å, O at 1.0 Å, O at 1.7 Å", "GeAsSe ends, before relaxing and in one cell of its face, in As₂Se₂, Ge₃ at 1.6 Å, Ge at 1.8 Å"], "other_endings": [], "bonding": "shortest distance across 3.13 Å (As–O, the film's atom first); contacts within 1.17 times their covalent radii and 0.7 Å of both atoms' shortest: none", "structure": {"cell_A": [[5.025, 0.0, 0.0], [-0.55, 10.035, 0.0], [0.0, 0.0, 56.0]], "symbols": "O Si O O Si O O Si O O Si O O Si O O Si O O Si O O Si O O Si O O Si O O Si O O Si O O Si O O Si O O Si O O Si O O Si O O Si O O Si O O Si O O Si O O Si O Se Se As As Ge Ge Ge Ge As As Se Se Se Se As As Ge Ge Ge Ge As As Se Se Se Se As As Ge Ge Ge Ge As As Se Se Se Se As As Ge Ge Ge Ge As As Se Se", "substrate_atoms": 66, "positions_from_the_learned_potential_A": [[0.73, 2.08, 6.87], [1.91, 2.48, 7.73], [2.5, 3.94, 8.0], [2.73, 1.49, 8.69], [1.98, 10.01, 9.22], [0.75, 4.74, 9.75], [3.26, 4.74, 10.44], [-0.54, 10.03, 10.97], [0.19, 1.53, 11.46], [0.05, 4.03, 12.21], [4.89, 2.51, 12.7], [3.38, 2.24, 13.19], [0.86, 2.24, 13.94], [2.38, 2.51, 14.43], [2.56, 4.03, 14.92], [2.7, 1.53, 15.66], [2.51, 0.0, 16.15], [0.73, 4.75, 16.64], [3.24, 4.75, 17.39], [0.0, 0.0, 17.88], [0.19, 1.53, 18.37], [0.05, 4.03, 19.12], [4.89, 2.51, 19.61], [3.37, 2.21, 20.04], [0.88, 2.19, 20.77], [2.37, 2.37, 21.29], [2.58, 3.83, 21.92], [2.62, 1.24, 22.37], [1.99, 10.02, 23.34], [1.19, 4.47, 24.13], [3.71, 4.46, 24.22], [-0.02, 1.11, 24.37], [-0.06, 2.27, 23.17], [0.45, 7.1, 6.87], [1.63, 7.49, 7.73], [2.22, 8.96, 8.0], [2.46, 6.5, 8.69], [2.25, 4.99, 9.22], [0.48, 9.76, 9.75], [2.99, 9.75, 10.44], [-0.26, 5.02, 10.97], [-0.09, 6.55, 11.46], [-0.22, 9.05, 12.21], [4.61, 7.53, 12.7], [3.1, 7.26, 13.19], [0.59, 7.26, 13.94], [2.1, 7.53, 14.43], [2.29, 9.05, 14.92], [2.43, 6.54, 15.66], [2.24, 5.02, 16.15], [0.45, 9.76, 16.64], [2.96, 9.76, 17.39], [4.75, 5.02, 17.88], [-0.09, 6.54, 18.37], [-0.22, 9.05, 19.12], [4.61, 7.53, 19.61], [3.15, 7.34, 20.28], [0.64, 7.22, 20.83], [2.09, 7.38, 21.51], [2.14, 8.73, 22.4], [2.43, 6.26, 22.62], [2.48, 4.77, 23.22], [1.19, 0.06, 24.21], [3.72, 0.16, 24.43], [-0.05, 3.48, 24.29], [0.04, 2.34, 25.5], [2.32, 4.8, 49.13], [0.34, 7.89, 49.13], [3.27, 0.43, 48.86], [-0.06, 2.21, 48.86], [1.33, 6.34, 47.65], [3.93, 8.84, 47.47], [3.75, 3.85, 47.46], [1.6, 1.32, 47.26], [2.94, 7.18, 46.02], [-0.27, 5.5, 46.01], [2.42, 2.9, 45.75], [0.23, 9.78, 45.75], [2.74, 9.8, 43.02], [-0.06, 2.85, 43.01], [2.24, 5.49, 42.81], [0.44, 7.18, 42.81], [4.13, 1.3, 41.48], [1.26, 3.84, 41.33], [1.42, 8.82, 41.32], [3.85, 6.34, 41.18], [2.45, 2.22, 39.9], [0.78, 0.4, 39.89], [2.87, 7.87, 39.67], [-0.18, 4.81, 39.68], [2.33, 4.8, 37.03], [0.35, 7.87, 37.02], [3.3, 0.42, 36.82], [-0.05, 2.23, 36.82], [1.34, 6.33, 35.53], [3.93, 8.83, 35.39], [3.78, 3.84, 35.38], [1.62, 1.31, 35.23], [2.95, 7.18, 33.91], [-0.27, 5.48, 33.9], [2.45, 2.86, 33.69], [0.22, 9.81, 33.69], [2.73, 9.78, 30.96], [-0.06, 2.91, 30.96], [2.24, 5.52, 30.7], [0.43, 7.17, 30.7], [4.12, 1.33, 29.46], [1.26, 3.85, 29.25], [1.41, 8.84, 29.25], [3.84, 6.35, 29.06], [2.46, 2.22, 27.86], [0.76, 0.44, 27.86], [2.85, 7.91, 27.59], [-0.19, 4.78, 27.59]], "relaxed_positions_A": [[0.73, 2.08, 6.87], [1.91, 2.48, 7.73], [2.5, 3.94, 8.0], [2.73, 1.49, 8.69], [1.98, 10.01, 9.22], [0.75, 4.74, 9.75], [3.26, 4.74, 10.44], [-0.54, 10.03, 10.97], [0.19, 1.53, 11.46], [0.05, 4.03, 12.21], [4.89, 2.51, 12.7], [3.38, 2.24, 13.19], [0.86, 2.24, 13.94], [2.38, 2.51, 14.43], [2.56, 4.03, 14.92], [2.7, 1.53, 15.66], [2.51, 0.0, 16.15], [0.73, 4.75, 16.64], [3.24, 4.75, 17.39], [0.0, 0.0, 17.88], [0.19, 1.53, 18.37], [0.05, 4.03, 19.12], [4.89, 2.51, 19.61], [3.37, 2.21, 20.04], [0.88, 2.19, 20.77], [2.38, 2.38, 21.29], [2.58, 3.84, 21.91], [2.63, 1.27, 22.38], [2.0, 10.03, 23.34], [1.26, 4.44, 24.17], [3.77, 4.5, 24.18], [-0.01, 1.11, 24.38], [-0.04, 2.27, 23.19], [0.45, 7.1, 6.87], [1.63, 7.49, 7.73], [2.22, 8.96, 8.0], [2.46, 6.5, 8.69], [2.25, 4.99, 9.22], [0.48, 9.76, 9.75], [2.99, 9.75, 10.44], [-0.26, 5.02, 10.97], [-0.09, 6.55, 11.46], [-0.22, 9.05, 12.21], [4.61, 7.53, 12.7], [3.1, 7.26, 13.19], [0.59, 7.26, 13.94], [2.1, 7.53, 14.43], [2.29, 9.05, 14.92], [2.43, 6.54, 15.66], [2.24, 5.02, 16.15], [0.45, 9.76, 16.64], [2.96, 9.76, 17.39], [4.75, 5.02, 17.88], [-0.09, 6.54, 18.37], [-0.22, 9.05, 19.12], [4.61, 7.53, 19.61], [3.15, 7.34, 20.28], [0.64, 7.23, 20.83], [2.09, 7.39, 21.51], [2.15, 8.75, 22.38], [2.42, 6.27, 22.63], [2.51, 4.78, 23.21], [1.19, 0.06, 24.21], [3.72, 0.16, 24.44], [-0.01, 3.49, 24.29], [0.04, 2.34, 25.51], [2.33, 4.8, 49.11], [0.34, 7.89, 49.11], [3.27, 0.44, 48.84], [-0.06, 2.22, 48.84], [1.33, 6.35, 47.63], [3.94, 8.84, 47.45], [3.75, 3.85, 47.44], [1.61, 1.32, 47.24], [2.94, 7.19, 45.99], [-0.27, 5.51, 45.99], [2.43, 2.91, 45.73], [0.24, 9.78, 45.73], [2.74, 9.8, 43.0], [-0.06, 2.85, 42.99], [2.25, 5.49, 42.79], [0.44, 7.19, 42.79], [4.13, 1.3, 41.46], [1.27, 3.84, 41.31], [1.42, 8.82, 41.3], [3.85, 6.34, 41.16], [2.46, 2.22, 39.88], [0.79, 0.4, 39.87], [2.87, 7.87, 39.65], [-0.17, 4.81, 39.66], [2.34, 4.8, 37.01], [0.35, 7.87, 37.0], [3.3, 0.42, 36.8], [-0.05, 2.23, 36.8], [1.34, 6.33, 35.5], [3.93, 8.83, 35.36], [3.78, 3.84, 35.36], [1.62, 1.32, 35.21], [2.95, 7.19, 33.89], [-0.27, 5.48, 33.88], [2.45, 2.86, 33.67], [0.23, 9.81, 33.67], [2.75, 9.77, 30.96], [-0.06, 2.9, 30.95], [2.24, 5.52, 30.69], [0.43, 7.17, 30.7], [4.12, 1.33, 29.45], [1.27, 3.84, 29.24], [1.42, 8.83, 29.26], [3.84, 6.36, 29.05], [2.46, 2.21, 27.84], [0.77, 0.42, 27.87], [2.85, 7.91, 27.58], [-0.2, 4.78, 27.6]], "largest_force_eV_per_A": 0.03}, "notes_on_the_results": {"warnings": ["The joined cell has rearranged, moving an atom of O in SiO₂ by 2.7 Å, and another search could end elsewhere.", "Alone, the slab of SiO₂ has rearranged, moving an atom of O by 2.7 Å, much as in the joined cell. Its bare levels are that slab's, and the work is measured against it.", "The comparison with measurements had each search's own bare slabs and joined cell, so it doesn't test a work that is found this way.", "The comparison with measurements had no search of the whole zone, and took every spin–orbit shift from r²SCAN, so it doesn't test how the edges of GeAsSe are found here."], "why_null": "Values of work_of_separation_J_per_m2 that aren't known to be sound are left out."}, "run_times": ["structure search with the learned potential PET-MAD and D3 (114 atoms): 302 s on 16 vCPUs (AMD EPYC).", "r²SCAN+rVV10 potentials and edges of a bulk crystal in our DFT code, 2 runs (6 to 24 atoms): 6 to 32 s each on 16 vCPUs (AMD EPYC, Intel Xeon).", "HSE06 band edges of a bulk crystal in our DFT code (6 atoms): 8 s on 16 vCPUs (AMD EPYC).", "HSE06 band edges of a bulk crystal in our DFT code (24 atoms): 33 s on 60 vCPUs (Intel Xeon).", "r²SCAN+rVV10 relaxation of a slab in our DFT code, 3 runs (48 to 114 atoms): 40 to 231 s each on 16 vCPUs (AMD EPYC).", "r²SCAN+rVV10 single point of a slab in our DFT code, 3 runs (48 to 114 atoms): 19 to 57 s each on 16 vCPUs (AMD EPYC).", "r²SCAN+rVV10 single point of the table's slab in our DFT code (66 atoms): 19 s on 16 vCPUs (AMD EPYC).", "r²SCAN+rVV10 single point of a slab in our DFT code, 4 runs (48 to 114 atoms): 46 to 457 s each on 8 vCPUs (Intel Xeon).", "potentials and band edges of a bulk crystal in our DFT code, in r²SCAN+rVV10, 2 runs (6 to 24 atoms): 9 to 32 s each on 16 vCPUs (AMD EPYC, Intel Xeon).", "search of a film's placings with the learned potential PET-MAD and D3 (114 atoms): 91 s on 16 vCPUs (Intel Xeon).", "r²SCAN+rVV10 relaxation of a slab in our DFT code (114 atoms): 176 s on 16 vCPUs (AMD EPYC).", "HSE06 band edges of SiO₂, at listed points and over the zone, in our DFT code (6 atoms): 9 s on 16 vCPUs (AMD EPYC).", "HSE06 band edges of GeAsSe, at listed points and over the zone, in our DFT code (24 atoms): 42 s on 16 vCPUs (Intel Xeon)."]}